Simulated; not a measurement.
{"formula": "Cd2GeP4", "space_group": "Pnma", "property": "lattice thermal conductivity", "of": {"temperature_K": 300}, "method": {"name": "the phonons' Boltzmann equation with three-phonon, four-phonon and isotope scattering, and wave-like tunnelling between branches, on forces from r²SCAN", "program": "The DFT code, phono3py 4.13 and FourPhonon 1.3, with our own scripts for the force constants", "known_error": "In our test of r²SCAN near 300 K on 44 crystals that are bonded in three dimensions, it lay typically 13% above single crystals' measured values and 50% above polycrystals', and one in ten was off by a factor of 2."}, "notes": ["The crystal is taken as perfectly ordered, and any mixing of its elements on one kind of site, as in a solid solution, would usually lower the conductivity, and greatly if their masses differ widely.", "The conductivity is a mean over directions, for the perfect lattice as it is at 0 K, whether or not that survives to this temperature.", "The force constants were fitted to the forces in 50 randomly displaced supercells, with Born charges found by perturbation theory with r²SCAN.", "The strongest bonds set the cubic forces' share, which says little of a loosely held atom.", "The carriers' medians are weighted by the heat that each mode carries, and that of the free path needn't be the product of the other two. These medians follow whichever modes still carry the heat, so more scattering can raise them.", "The carriers' speed along a direction is only its part that way, and the figures that name no direction are of the mean.", "Branches are counted from the lowest at each wavevector.", "The phonons' mesh has 245 wavevectors, and a listed mode's share of the heat is that of all its equivalent wavevectors together. The modes nearest Γ also stand for the longer waves that the mesh misses, so their shares, and those of the lowest frequencies, depend on the mesh.", "Tunnelling between branches is in the conductivity, and is left out of the shares of the heat and of the medians.", "An element's sites are numbered in the order in which the structure lists them.", "Wavevectors q are in the reciprocal axes of the conventional cell."], "values": {"conductivity_W_per_m_K": 4.7, "conductivity_by_axis_W_per_m_K": {"a": 3.2, "b": 6.7, "c": 4.2}, "isotopically_pure_conductivity_W_per_m_K": 4.8, "conductivity_in_100_nm_grains_W_per_m_K": 2.4, "conductivity_by_axis_within_one_100_nm_grain_W_per_m_K": {"a": 1.4, "b": 4.0, "c": 2.0}, "frequency_below_which_heat_is_carried_in_100_nm_grains_cm-1": {"50%": 53, "90%": 151}, "percent_of_heat_by_the_lowest_three_branches_in_100_nm_grains": 45, "lattice_thermal_diffusivity_mm2_per_s": 2.8, "isochoric_heat_capacity_MJ_per_m3_K": 1.68, "heat_carriers": {"median_free_path_nm": 98, "median_speed_km_per_s": 2.2, "median_lifetime_ps": 46, "percent_of_heat_capacity_that_carries_half_the_heat": 0.51}, "heat_carriers_along_the_best_direction": {"median_speed_km_per_s": 2.0, "median_lifetime_ps": 27, "percent_of_heat_capacity_that_carries_half_the_heat": 0.6}, "heat_carriers_along_the_worst_direction": {"median_speed_km_per_s": 1.6, "median_lifetime_ps": 69, "percent_of_heat_capacity_that_carries_half_the_heat": 0.12}, "frequency_below_which_heat_is_carried_cm-1": {"50%": 36, "90%": 114}, "percent_of_heat_by_frequency_cm-1": {"0 to 20": 21, "20 to 40": 38, "40 to 60": 15, "60 to 80": 7, "80 to 100": 3, "100 to 120": 9, "120 to 140": 2, "140 to 160": 2, "over 160": 4}, "percent_of_heat_by_branch": {"1": 24, "2": 25, "3": 19, "4": 3, "5": 1, "6": 1, "7 to 84": 27}, "modes_that_carry_the_most_heat": [{"branch": 2, "at": "q = (0, 1/7, 0)", "equivalent_wavevectors": 2, "frequency_cm-1": 17, "speed_km_per_s": 2.7, "lifetime_ps": 180, "percent_of_heat": 3.3}, {"branch": 3, "at": "q = (0, 1/7, 1/5)", "equivalent_wavevectors": 4, "frequency_cm-1": 41, "speed_km_per_s": 3.9, "lifetime_ps": 54, "percent_of_heat": 3.1}, {"branch": 3, "at": "q = (1/7, 0, 0)", "equivalent_wavevectors": 2, "frequency_cm-1": 28, "speed_km_per_s": 3.9, "lifetime_ps": 79, "percent_of_heat": 2.9}, {"branch": 3, "at": "q = (1/7, 0, 1/5)", "equivalent_wavevectors": 4, "frequency_cm-1": 38, "speed_km_per_s": 4.0, "lifetime_ps": 48, "percent_of_heat": 2.9}, {"branch": 3, "at": "q = (0, 1/7, 0)", "equivalent_wavevectors": 2, "frequency_cm-1": 33, "speed_km_per_s": 4.0, "lifetime_ps": 72, "percent_of_heat": 2.8}, {"branch": 3, "at": "q = (0, 0, 1/5)", "equivalent_wavevectors": 2, "frequency_cm-1": 27, "speed_km_per_s": 4.8, "lifetime_ps": 68, "percent_of_heat": 2.8}, {"branch": 2, "at": "q = (1/7, 0, 0)", "equivalent_wavevectors": 2, "frequency_cm-1": 16, "speed_km_per_s": 2.2, "lifetime_ps": 220, "percent_of_heat": 2.7}, {"branch": 2, "at": "q = (0, 0, 1/5)", "equivalent_wavevectors": 2, "frequency_cm-1": 14, "speed_km_per_s": 2.5, "lifetime_ps": 240, "percent_of_heat": 2.6}], "heat_capacity_weighted_anharmonic_linewidth_percent_of_frequency": 1.2, "cubic_forces_at_classical_thermal_displacements_percent_of_harmonic": 17, "four_phonon_percent_of_heat_carrying_phonons_scattering": 9, "tunnelling_percent_of_conductivity": 3}, "structure": {"cell": {"a": 7.056, "b": 7.043, "c": 12.35}, "sites": [["Cd", "8d", 0.0914, 0.0185, 0.1331], ["Ge", "4c", 0.418, 0.25, 0.9206], ["P", "4c", 0.0959, 0.25, 0.4168], ["P", "4c", 0.0992, 0.25, 0.9621], ["P", "8d", 0.0433, 0.5151, 0.6708]], "relaxed_in": "r²SCAN", "starting_structure": "a guess, made by putting other elements into another crystal's structure, and relaxing or resizing it with learned potentials"}, "ground_state": {"method": "r²SCAN", "program": "dft", "energy_above_hull_meV_per_atom": 31, "magnetic_order": "none"}, "notes_on_the_results": {"notes": ["The conductivity would be 10% higher without four-phonon scattering, and 1% lower in the relaxation-time approximation.", "Our own correction for the longest sound waves, which phono3py's mesh samples poorly, gives 17% of the conductivity.", "The grains' walls are taken to scatter every phonon. The conductivity in grains includes 0.14 W/(m K) of tunnelling, which was calculated again with the walls' scattering added to the modes' widths. The values by axis within one grain include tunnelling.", "By the fitted force constants, the lowest optical mode at Γ is 41 cm⁻¹, moving the atoms mostly along b, with 81% of its kinetic energy on Cd and 13% on P; and the lowest mode of the waves that double the cell, at q = (0, 0, 1/2), is 30 cm⁻¹, moving the atoms mostly along b, with 59% of its kinetic energy on Cd, 25% on P (13% on P3) and 15% on Ge. Under 40 cm⁻¹ the fit can be off by tens of cm⁻¹, and can hide a weak instability. A mode can be low because its atoms are heavy, so these shares needn't show which atom is held most loosely.", "A separate calculation of its harmonic spectrum, by frozen waves, found no imaginary mode at its own wavevectors.", "The remaining notes are on the crystal's structure and ground state.", "At its size, the gap in r²SCAN is typically 20 to 40% too narrow, by our tests, and can be under half the real one."]}, "run_times": {"this_property": ["Drawing of randomly displaced supercells: 2 s on 4 vCPUs (AMD EPYC).", "r²SCAN single point, 54 runs: from 13 s (84 atoms, 4 k-points) to 92 s (140 atoms, 3 k-points) on 16 vCPUs, summing to 32 min.", "r²SCAN DFPT permittivity and Born charges with their ground state (28 atoms, 48 k-points, 320-point k-mesh for the density and further k-points of its own for the field's response): 7.1 min on 16 vCPUs (AMD EPYC).", "phono3py and FourPhonon, phonon Boltzmann transport with three-phonon scattering and randomly sampled four-phonon processes, after a fit of force constants to given forces (28 atoms, 245 three-phonon q-points): 6.3 min on 16 vCPUs (Intel Xeon).", "Together these used 12 vCPU-hours."]}}